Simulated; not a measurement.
{"material": "Im-3m Mo(110) on Pa-3 RuS₂(100)", "family": "metals on semiconductors and insulators", "design": {"substrate": "RuS2", "film": "Mo", "fit": 1}, "method": "One abrupt interface between two stoichiometric slabs in vacuum, at 0 K, with the film strained to the substrate. Indices are on the axes of each space group's standard setting. Each crystal was relaxed beforehand in r²SCAN+rVV10 in VASP. The learned potential PET-MAD ranked its faces and endings, and with D3 chose the arrangement, and but for magnetic metals and some other magnets set the film's thinning and inner displacements and each slab's far face, which DFT holds as they are. r²SCAN+rVV10 in our DFT code (PAW, 480 eV, dipole correction) relaxed up to 6 Å on each side of the interface, and the same atoms of each slab alone, for up to three pairs of endings. The values are those of the pair with the highest work of separation less the cost of its two cuts, which is the potential's less what the bare slabs gain in DFT. Band edges are those of the unstrained bulk crystals in HSE06, plus any spin–orbit shift from r²SCAN in VASP, lined up by the atoms' potentials in each slab's middle, and followed to the interface along any field there.", "check_against_measurements": {"summary": "The barriers were compared with published measurements on 249 pairs, whatever face was measured and with a pair's two barriers related by its measured gap, and were 0.45 eV off for electrons and 0.53 for holes (root mean square), with the largest misses on wide gaps. Their differences between two substrates under one metal beat predicting none, though for electrons only narrowly without the gaps of over 5 eV, but those between two metals on one substrate didn't: they were 0.44 eV off against 0.38, though 70% of those measured at 0.2 eV or more had the right sign. The works were compared with those of 62 pairs, mostly from liquid drops on ceramics or glass and then raised by 28% (the median by which the solid metals' calculated surface energies exceed their liquids' measured surface tensions), and were 0.76 J/m² too high on average, most of all on nitrides, SiC and diamond, and their differences were worse than predicting none (1.04 against 0.54 J/m²). The dipole is unchecked. Where two metals' barriers were calculated to differ by 0.65 eV or more, the measured difference was typically a third of that, so a ranking of metals is the calculation's, and may not hold in real contacts. The 25 electron barriers that were calculated at 0.6 eV or less, with 1.5 eV or more for holes, were 0.5 eV too low on average. About a fifth of the library was added after this comparison: most of its magnets, ordered alloys and semimetals, every crystal of over 24 atoms, and those with Pr, Nd or a noble gas. Eleven electron barriers with those metals, seven of them Cr's, were then 0.77 eV off, or 0.43 without Cr on BN, which was 2.2 eV too low. Three more were stopped unfinished.", "properties": {"electron barrier": {"bar": "missed, with an error in a change of substrate of 0.63 eV, against a bar of 0.40 and 1.31 for predicting no change", "least_change_taken_as_resolved": "0.65 eV"}, "hole barrier": {"bar": "missed, with an error in a change of substrate of 0.80 eV, against a bar of 0.40 and 1.71 for predicting no change", "least_change_taken_as_resolved": "0.8 eV"}}, "failed": {"a barrier's change between two metals on one substrate": "an error of 0.44 eV, against a bar of 0.40 and 0.38 for predicting no change", "work of separation": "an error in a change of 1.04 J/m², against a bar of 0.45 and 0.54 for predicting no change"}}, "warnings": ["Nothing tests how far the two crystals would react in time, or whether this interface could be grown. Other faces, endings or oxygen contents can give very different values."], "caution": "Some of these results are doubtful; see the notes after them.", "substrate": {"formula": "RuS2", "space_group": "Pa-3", "lattice_lengths_A": [5.618, 5.618, 5.618], "face": "(100)", "cells_in_the_ending": 1, "outer_planes_before_relaxing": "S₂, Ru₂ at 0.6 Å, S₂ at 1.3 Å, S₂ at 2.8 Å", "on_the_relaxed_bare_face": "each element's outermost atom lies at a depth of 0.0 Å for S and 0.7 Å for Ru", "hse06_gap_eV": 1.75, "r2scan_rvv10_gap_without_spin_orbit_coupling_eV": 0.89, "spin_orbit_coupling_included": true, "bare_ionisation_energy_eV": 6.11, "bare_electron_affinity_eV": 4.36}, "film": {"formula": "Mo", "space_group": "Im-3m", "lattice_lengths_A": [3.149, 3.149, 3.149], "face": "(110)", "cells_in_the_ending": 1, "outer_planes_before_relaxing": "Mo, Mo at 2.2 Å", "note": "The lattice lengths are the unstrained crystal's, and the bare levels the strained film's.", "bare_work_function_eV": 4.71}, "fit": "9 cells of Mo(110) on 2 of RuS₂(100), with [1-1-1] along [011], in 63.1 Å² and 150 atoms; the film is strained by +3.0% and −2.9% in the plane and −0.1% along its normal", "values": {"electron_barrier_eV": 0.11, "hole_barrier_eV": 1.64, "work_of_separation_J_per_m2": 3.17, "shortest_distance_across_A": 2.37, "interface_dipole_eV": 0.23}, "standard_errors": {"electron_barrier_eV": 0.2, "hole_barrier_eV": 0.2, "interface_dipole_eV": 0.2}, "definitions": {"electron_barrier_eV": "The substrate's conduction edge less the Fermi level.", "hole_barrier_eV": "The Fermi level less the substrate's valence edge.", "work_of_separation_J_per_m2": "The energy to part the interface into two relaxed slabs, with the film still strained.", "shortest_distance_across_A": "The shortest distance between an atom of the substrate and one of the film.", "interface_dipole_eV": "How far joining raises the film's levels against the substrate's, from where a common vacuum level puts them.", "standard_errors": "Rough allowances for tied endings, a field in a slab, charge in r²SCAN's bands or a semimetal's gap on the k-mesh. They aren't statistical, and leave out the method's own error."}, "search": ["the learned potential PET-MAD, with D3's dispersion, relaxed 32 placings, and has a work of separation of 3.41 J/m² for this one", "RuS₂ ends, before relaxing and in one cell of its face, in S₂, Ru₂ at 0.6 Å, S₂ at 1.3 Å, S₂ at 2.8 Å"], "other_endings": [], "bonding": "shortest distance across 2.37 Å (Mo–S, the film's atom first); contacts within 1.17 times their covalent radii and 0.7 Å of both atoms' shortest: Mo–S 17.4 per nm² at 2.37–2.88 Å, Mo–Ru 11.1 per nm² at 2.63–3.05 Å", "structure": {"cell_A": [[5.618, 5.618, 0.0], [-5.618, 5.618, 0.0], [0.0, 0.0, 48.0]], "symbols": "S S Ru Ru S S S S Ru Ru S S S S Ru Ru S S S S Ru Ru S S S S Ru Ru S S S S Ru Ru S S S S Ru Ru S S S S Ru Ru S S S S Ru Ru S S S S Ru Ru S S S S Ru Ru S S S S Ru Ru S S S S Ru Ru S S S S Ru Ru S S S S Ru Ru S S S S Ru Ru S S Mo Mo Mo Mo Mo Mo Mo Mo Mo Mo Mo Mo Mo Mo Mo Mo Mo Mo Mo Mo Mo Mo Mo Mo Mo Mo Mo Mo Mo Mo Mo Mo Mo Mo Mo Mo Mo Mo Mo Mo Mo Mo Mo Mo Mo Mo Mo Mo Mo Mo Mo Mo Mo Mo", "substrate_atoms": 96, "positions_from_the_learned_potential_A": [[-2.18, 8.99, 7.1], [-0.63, 6.18, 7.09], [-0.03, 2.7, 7.79], [-2.77, 5.5, 7.8], [-3.44, 7.72, 8.3], [0.63, 4.91, 8.3], [3.43, 4.97, 9.87], [-0.62, 7.77, 9.86], [5.61, 5.61, 10.51], [-2.79, 8.42, 10.51], [-3.45, 6.25, 11.15], [0.64, 3.44, 11.15], [3.44, 3.44, 12.69], [-0.63, 6.25, 12.69], [0.0, 2.81, 13.32], [-2.81, 5.62, 13.32], [2.18, 2.18, 13.95], [0.63, 4.99, 13.95], [3.44, 4.99, 15.5], [-0.63, 7.8, 15.5], [0.0, 0.0, 16.13], [2.81, 2.81, 16.13], [-3.44, 6.25, 16.76], [0.63, 3.44, 16.76], [3.44, 3.44, 18.31], [-0.63, 6.25, 18.31], [0.0, 2.81, 18.94], [-2.81, 5.62, 18.94], [2.18, 2.18, 19.57], [0.63, 4.99, 19.57], [3.44, 4.99, 21.12], [-0.63, 7.8, 21.12], [0.0, 0.0, 21.75], [2.81, 2.81, 21.75], [-3.44, 6.25, 22.37], [0.63, 3.44, 22.37], [3.43, 3.44, 23.91], [-0.63, 6.24, 23.93], [-0.01, 2.79, 24.57], [-2.8, 5.6, 24.58], [2.16, 2.17, 25.19], [0.64, 4.98, 25.2], [3.48, 4.97, 26.7], [-0.72, 7.72, 26.65], [5.55, 5.63, 27.37], [2.86, 2.87, 27.29], [-3.52, 6.47, 28.17], [0.81, 3.6, 28.09], [-2.18, 3.38, 7.1], [4.99, 6.18, 7.09], [-0.03, 8.31, 7.79], [2.85, 5.5, 7.8], [2.18, 7.72, 8.3], [0.63, 10.53, 8.3], [-2.18, 4.97, 9.87], [-0.62, 2.16, 9.86], [-0.01, 5.61, 10.51], [-2.79, 2.8, 10.51], [2.17, 6.25, 11.15], [0.64, 9.06, 11.15], [-2.18, 3.44, 12.69], [-0.63, 0.63, 12.69], [0.0, 8.43, 13.32], [2.81, 5.62, 13.32], [2.18, 7.8, 13.95], [-4.99, 4.99, 13.95], [-2.18, 4.99, 15.5], [-0.63, 2.18, 15.5], [0.0, 5.62, 16.13], [2.81, 8.43, 16.13], [2.18, 6.25, 16.76], [0.63, 9.06, 16.76], [-2.18, 3.44, 18.31], [-0.63, 0.63, 18.31], [0.0, 8.43, 18.94], [2.81, 5.62, 18.94], [2.18, 7.8, 19.57], [-4.99, 4.99, 19.57], [-2.18, 4.99, 21.12], [-0.63, 2.18, 21.12], [0.0, 5.62, 21.75], [2.81, 8.43, 21.75], [2.18, 6.25, 22.37], [0.63, 9.06, 22.37], [-2.19, 3.43, 23.93], [4.99, 6.24, 23.92], [-0.0, 8.41, 24.57], [2.81, 5.62, 24.56], [2.17, 7.8, 25.21], [-4.98, 4.98, 25.21], [-2.1, 4.89, 26.7], [-0.71, 2.09, 26.69], [-0.05, 5.66, 27.42], [-2.75, 2.81, 27.42], [2.08, 6.35, 27.97], [0.67, 9.19, 28.12], [2.77, 4.76, 40.91], [4.33, 4.45, 38.78], [2.77, 4.76, 36.56], [4.33, 4.43, 34.33], [2.8, 4.75, 32.12], [4.41, 4.43, 29.84], [1.52, 7.26, 40.91], [3.08, 6.94, 38.78], [1.52, 7.25, 36.56], [3.09, 6.94, 34.36], [1.52, 7.26, 32.12], [3.13, 6.99, 29.99], [0.9, 2.89, 40.91], [2.45, 2.57, 38.78], [0.9, 2.88, 36.56], [2.46, 2.57, 34.34], [0.9, 2.91, 32.14], [2.44, 2.6, 29.98], [-0.35, 5.38, 40.91], [1.21, 5.07, 38.78], [-0.35, 5.38, 36.56], [1.21, 5.08, 34.34], [-0.34, 5.37, 32.12], [1.2, 5.13, 29.96], [-1.6, 7.88, 40.91], [-0.04, 7.57, 38.78], [-1.6, 7.88, 36.56], [-0.04, 7.57, 34.34], [-1.59, 7.85, 32.05], [-0.05, 7.52, 29.9], [-0.98, 1.01, 40.91], [0.58, 0.7, 38.78], [-0.98, 1.01, 36.56], [0.59, 0.7, 34.35], [-0.98, 1.02, 32.14], [0.57, 0.71, 30.03], [-2.23, 3.51, 40.91], [-0.67, 3.2, 38.78], [-2.22, 3.51, 36.56], [-0.66, 3.2, 34.36], [-2.2, 3.52, 32.19], [-0.69, 3.2, 29.89], [-3.47, 6.01, 40.91], [-1.92, 5.7, 38.78], [-3.47, 6.01, 36.56], [-1.91, 5.71, 34.35], [-3.47, 6.0, 32.15], [-1.9, 5.65, 29.87], [0.27, 9.75, 40.91], [-3.79, 3.82, 38.78], [0.27, 9.75, 36.56], [-3.78, 3.81, 34.36], [0.26, 9.74, 32.11], [-3.66, 3.78, 30.07]], "relaxed_positions_A": [[-2.18, 8.99, 7.1], [-0.63, 6.18, 7.09], [-0.03, 2.7, 7.79], [-2.77, 5.5, 7.8], [-3.44, 7.72, 8.3], [0.63, 4.91, 8.3], [3.43, 4.97, 9.87], [-0.62, 7.77, 9.86], [5.61, 5.61, 10.51], [-2.79, 8.42, 10.51], [-3.45, 6.25, 11.15], [0.64, 3.44, 11.15], [3.44, 3.44, 12.69], [-0.63, 6.25, 12.69], [0.0, 2.81, 13.32], [-2.81, 5.62, 13.32], [2.18, 2.18, 13.95], [0.63, 4.99, 13.95], [3.44, 4.99, 15.5], [-0.63, 7.8, 15.5], [0.0, 0.0, 16.13], [2.81, 2.81, 16.13], [-3.44, 6.25, 16.76], [0.63, 3.44, 16.76], [3.44, 3.44, 18.31], [-0.63, 6.25, 18.31], [0.0, 2.81, 18.94], [-2.81, 5.62, 18.94], [2.18, 2.18, 19.57], [0.63, 4.99, 19.57], [3.44, 4.99, 21.12], [-0.63, 7.8, 21.12], [0.0, 0.0, 21.75], [2.81, 2.81, 21.75], [-3.44, 6.25, 22.37], [0.63, 3.44, 22.37], [3.44, 3.42, 23.92], [-0.63, 6.22, 23.92], [-0.0, 2.78, 24.56], [-2.8, 5.59, 24.55], [2.18, 2.15, 25.19], [0.64, 4.96, 25.2], [3.5, 4.95, 26.72], [-0.67, 7.72, 26.65], [5.57, 5.59, 27.4], [2.92, 2.85, 27.35], [-3.52, 6.39, 28.16], [0.76, 3.55, 28.06], [-2.18, 3.38, 7.1], [4.99, 6.18, 7.09], [-0.03, 8.31, 7.79], [2.85, 5.5, 7.8], [2.18, 7.72, 8.3], [0.63, 10.53, 8.3], [-2.18, 4.97, 9.87], [-0.62, 2.16, 9.86], [-0.01, 5.61, 10.51], [-2.79, 2.8, 10.51], [2.17, 6.25, 11.15], [0.64, 9.06, 11.15], [-2.18, 3.44, 12.69], [-0.63, 0.63, 12.69], [0.0, 8.43, 13.32], [2.81, 5.62, 13.32], [2.18, 7.8, 13.95], [-4.99, 4.99, 13.95], [-2.18, 4.99, 15.5], [-0.63, 2.18, 15.5], [0.0, 5.62, 16.13], [2.81, 8.43, 16.13], [2.18, 6.25, 16.76], [0.63, 9.06, 16.76], [-2.18, 3.44, 18.31], [-0.63, 0.63, 18.31], [0.0, 8.43, 18.94], [2.81, 5.62, 18.94], [2.18, 7.8, 19.57], [-4.99, 4.99, 19.57], [-2.18, 4.99, 21.12], [-0.63, 2.18, 21.12], [0.0, 5.62, 21.75], [2.81, 8.43, 21.75], [2.18, 6.25, 22.37], [0.63, 9.06, 22.37], [-2.17, 3.42, 23.92], [4.99, 6.23, 23.92], [0.0, 8.39, 24.55], [2.82, 5.6, 24.56], [2.19, 7.78, 25.19], [-4.98, 4.97, 25.19], [-2.14, 4.9, 26.7], [-0.64, 2.09, 26.71], [-0.06, 5.64, 27.45], [-2.74, 2.81, 27.45], [2.09, 6.33, 27.97], [0.68, 9.1, 28.03], [2.74, 4.88, 40.92], [4.29, 4.57, 38.8], [2.74, 4.88, 36.58], [4.3, 4.56, 34.34], [2.76, 4.86, 32.12], [4.35, 4.54, 29.88], [1.49, 7.37, 40.92], [3.05, 7.06, 38.8], [1.49, 7.37, 36.58], [3.05, 7.06, 34.36], [1.49, 7.38, 32.12], [3.1, 7.08, 30.0], [0.86, 3.01, 40.92], [2.42, 2.69, 38.8], [0.87, 3.0, 36.58], [2.43, 2.69, 34.36], [0.87, 3.01, 32.16], [2.33, 2.73, 29.92], [-0.39, 5.5, 40.92], [1.17, 5.19, 38.8], [-0.38, 5.5, 36.58], [1.19, 5.19, 34.35], [-0.38, 5.48, 32.14], [1.16, 5.23, 29.99], [-1.63, 8.0, 40.92], [-0.08, 7.69, 38.8], [-1.63, 8.0, 36.58], [-0.07, 7.69, 34.35], [-1.63, 7.96, 32.08], [-0.1, 7.69, 29.9], [-1.01, 1.13, 40.92], [0.55, 0.82, 38.8], [-1.01, 1.13, 36.58], [0.55, 0.82, 34.35], [-1.02, 1.15, 32.15], [0.51, 0.82, 30.03], [-2.26, 3.63, 40.92], [-0.7, 3.32, 38.8], [-2.26, 3.63, 36.58], [-0.69, 3.32, 34.36], [-2.26, 3.65, 32.17], [-0.77, 3.36, 29.86], [-3.51, 6.13, 40.92], [-1.95, 5.82, 38.8], [-3.5, 6.13, 36.58], [-1.94, 5.82, 34.36], [-3.51, 6.13, 32.16], [-1.89, 5.8, 29.87], [0.24, 9.87, 40.92], [-3.82, 3.94, 38.8], [0.24, 9.87, 36.58], [-3.82, 3.94, 34.36], [0.21, 9.88, 32.12], [-3.72, 3.93, 30.03]], "largest_force_eV_per_A": 0.044}, "notes_on_the_results": {"known_limit": "Against measurements of liquid metals on crystals with a gap, this method's works of separation did worse than predicting no change. They are those of ideal, clean faces, and can be many times the measured ones, above all on diamond, SiC and nitrides. ", "warnings": ["The Fermi level has reached r²SCAN's own conduction band, whose carriers hold it back, so the barriers are less sure. The edges are read just behind the relaxed atoms."]}, "run_times": ["structure search with the learned potential PET-MAD and D3 (150 atoms): 311 s on 16 vCPUs (AMD EPYC).", "r²SCAN+rVV10 potentials and edges of a bulk crystal in our DFT code (12 atoms): 5 s on 16 vCPUs (AMD EPYC).", "HSE06 band edges of a bulk crystal in our DFT code (12 atoms): 9 s on 16 vCPUs (AMD EPYC).", "r²SCAN+rVV10 relaxation of a slab in our DFT code, 3 runs (54 to 150 atoms): 27 to 627 s each on 16 vCPUs (AMD EPYC).", "r²SCAN+rVV10 single point of a slab in our DFT code, 3 runs (54 to 150 atoms): 15 to 417 s each on 16 vCPUs (AMD EPYC)."]}